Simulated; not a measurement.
{"formula": "Eu3SbO6", "space_group": "R-3", "property": "plasma frequency and Fermi velocity", "method": {"name": "r²SCAN", "program": "The DFT code and BoltzTraP2 26.3.1", "known_error": "In our tests on 28 metals, its plasma frequencies missed the measured ones by 13% in the median and were mostly too high, most of all in the magnets Fe and FeSn, at 1.7 and 2.6 times the measured."}, "notes": ["BoltzTraP2 interpolated the bands from 342 irreducible k-points. The sums over the Fermi surface are at 300 K, without spin–orbit coupling. The plasma frequency is Drude's, unscreened. All electrons are taken to have one mean free path λ, which isn't calculated. Correlations that make electrons heavier are left out.", "r²SCAN puts europium's filled 4f states too high, so the real crystal may be a semiconductor, with no Fermi surface.", "These are the figures of the magnetic order that is given, and can change much with that order.", "The remaining notes are on the crystal's structure and ground state.", "r²SCAN can make the volume of a compound of divalent Eu 5% too small.", "r²SCAN can choose the wrong magnetic order in a metal."], "caution": "The crystal's structure or ground state is in some doubt; see the notes after the results.", "structure": {"cell": {"a": 9.769, "c": 11.374}, "sites": [["Eu", "18f", 0.0379, 0.268, 0.2084], ["Sb", "3a", 0, 0, 0], ["Sb", "3b", 0, 0, 0.5], ["O", "18f", 0.0257, 0.1757, 0.8944], ["O", "18f", 0.0288, 0.1879, 0.4058]], "relaxed_in": "r²SCAN", "starting_structure": "a guess, made by putting other elements into another crystal's structure, and relaxing or resizing it with learned potentials"}, "values": {"plasma_frequency_eV": 0.29, "rms_fermi_velocity_1e5_m_per_s": 0.19, "resistivity_times_mean_free_path_1e-16_ohm_m2": 118, "lowest_plasma_frequency_eV": 0.24, "highest_plasma_frequency_eV": 0.32, "resistivity_times_mean_free_path_along_best_axis_1e-16_ohm_m2": 105, "resistivity_times_mean_free_path_along_worst_axis_1e-16_ohm_m2": 156, "spin_polarisation_of_current_percent": 100}, "ground_state": {"method": "r²SCAN", "program": "dft", "energy_above_hull_meV_per_atom": 2, "magnetic_order": "ferromagnetic"}, "notes_on_the_results": {"notes": ["The plasma frequency is 0.32 eV in the ab plane and 0.24 along c, with a root mean square of 0.29.", "The resistivity times λ is 105 × 10⁻¹⁶ Ω m² in the ab plane and 156 along c, with a harmonic mean of 118.", "The mean plasma frequency is 0.29 eV for the majority spin and 0.00 eV for the minority spin, which add in squares. In these sums the two spins have 1.49 and 0.00 states per eV and atom. With one relaxation time, the current's spin polarisation is 100%, in favour of the majority spin.", "The remaining notes are on the crystal's structure and ground state.", "r²SCAN puts europium's filled 4f states too high, which often closes a gap, and then makes its magnetic order unreliable. In that functional the crystal's electrons nearly fill whole bands, so the real one may well be a semiconductor."]}, "run_times": {"this_property": ["r²SCAN single point with band energies, 5 runs (20 atoms, 320 k-points, spin-polarised): from 60 s (bands at 46 k-points) to 3.4 min (bands at 320 k-points) on 16 vCPUs, summing to 10 min.", "BoltzTraP2, band interpolation and Boltzmann transport, 3 runs (20 atoms, 24 bands): from 6 s (46 irreducible k-points) to 8 s (342 irreducible k-points) on 4 vCPUs (AMD EPYC), summing to 21 s.", "Together these used 2.8 vCPU-hours."]}}